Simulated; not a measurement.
{"series": "The cleavage of fcc Cu on (1 1 1), with Al on Cu sites", "what_changes": "the coverage", "about": "These values are gathered from the members' own records, and the series may have further members that aren't given here. A pair of members is compared in the methods that have both. The methods disagree on it if two put it in opposite orders, each by more than any stated margin, and it's otherwise too close to tell if one is within that margin. Signs are counted likewise. A percentage is null where the mean size is within the margin. Agreement between methods doesn't show that they're right.", "quantities": [{"quantity": "the change in the relaxed work of separation, in eV for each guest", "methods_and_checks": ["The work of separation is the energy to part the crystal at a cut, per unit area, and so is the sum of the two new faces' energies. The rigid one moves the two sides apart with no atom relaxed, and the traction is its slope with the opening. The relaxed work's change for each guest is the guest's energy on the new face less that in the crystal, which is the segregation energy in Rice and Wang's theory of embrittlement. A negative one weakens the crystal. The number of guests is fixed, as in a fast fracture, and every cell is neutral. r²SCAN relaxed a member in VASP 6.6.1 (a patched build), and any other functional is a single point on its structures, strained to its own lattice but for HSE06 and r²SCAN+rVV10. On the cases calculated so far, the main method missed its check against published measurements, most of them taken from abstracts or at second hand: against solutes' measured enthalpies of segregation to elements' surfaces, the sign was right in 63 of 69. The size was off by 85% (0.33 eV) at the median of 30, and typically 1.7 times the measured one, and the order was right in 87% of the pairs whose measurements differ by over 30%."], "members": [{"member": "2.01 per nm²", "r2SCAN": -0.19, "PBEsol": -0.2, "RPBE": -0.04, "r2SCAN+rVV10": -0.24}, {"member": "4.52 per nm²", "r2SCAN": -0.24, "PBEsol": -0.25, "RPBE": -0.08, "r2SCAN+rVV10": -0.29}, {"member": "6.03 per nm²", "r2SCAN": -0.26, "PBEsol": -0.26, "RPBE": -0.1, "r2SCAN+rVV10": -0.3}, {"member": "9.04 per nm²", "r2SCAN": -0.28, "PBEsol": -0.28, "RPBE": -0.14, "r2SCAN+rVV10": -0.32}, {"member": "18.09 per nm²", "r2SCAN": -0.22, "PBEsol": -0.22, "RPBE": -0.11, "r2SCAN+rVV10": -0.25}], "agreement": {"margin": 0.03, "all methods": {"on_each_member's_sign": {"agree": 5, "disagree": 0}, "on_each_pair's_order": {"agree": 3, "disagree": 0, "too_close_to_tell": 7}}, "PBEsol against r2SCAN": {"on_each_member's_sign": {"agree": 5, "disagree": 0}, "on_each_pair's_order": {"agree": 5, "disagree": 0, "too_close_to_tell": 5}, "mean_difference": -0.004, "mean_absolute_difference_as_percent_of_the_mean_size": 1.7, "mean_absolute_difference_in_changes_between_members_as_percent_of_their_mean_size": 13.6}, "RPBE against r2SCAN": {"on_each_member's_sign": {"agree": 5, "disagree": 0}, "on_each_pair's_order": {"agree": 4, "disagree": 0, "too_close_to_tell": 6}, "mean_difference": 0.144, "mean_absolute_difference_as_percent_of_the_mean_size": 60.5, "mean_absolute_difference_in_changes_between_members_as_percent_of_their_mean_size": 54.5}, "r2SCAN+rVV10 against r2SCAN": {"on_each_member's_sign": {"agree": 5, "disagree": 0}, "on_each_pair's_order": {"agree": 5, "disagree": 0, "too_close_to_tell": 5}, "mean_difference": -0.042, "mean_absolute_difference_as_percent_of_the_mean_size": 17.6, "mean_absolute_difference_in_changes_between_members_as_percent_of_their_mean_size": 22.7}}}, {"quantity": "the change in the peak of the rigid traction, in per cent", "methods_and_checks": ["The work of separation is the energy to part the crystal at a cut, per unit area, and so is the sum of the two new faces' energies. The rigid one moves the two sides apart with no atom relaxed, and the traction is its slope with the opening. The relaxed work's change for each guest is the guest's energy on the new face less that in the crystal, which is the segregation energy in Rice and Wang's theory of embrittlement. A negative one weakens the crystal. The number of guests is fixed, as in a fast fracture, and every cell is neutral. r²SCAN relaxed a member in VASP 6.6.1 (a patched build), and any other functional is a single point on its structures, strained to its own lattice but for HSE06 and r²SCAN+rVV10. On the cases calculated so far, the main method missed its check against published measurements, most of them taken from abstracts or at second hand: against solutes' measured enthalpies of segregation to elements' surfaces, the sign was right in 63 of 69. The size was off by 85% (0.33 eV) at the median of 30, and typically 1.7 times the measured one, and the order was right in 87% of the pairs whose measurements differ by over 30%."], "members": [{"member": "2.01 per nm²", "r2SCAN": -0.8, "PBEsol": -1.7, "RPBE": -0.6, "r2SCAN+rVV10": -0.7}, {"member": "4.52 per nm²", "r2SCAN": -2.4, "PBEsol": -4.6, "RPBE": -1.6, "r2SCAN+rVV10": -3.0}, {"member": "6.03 per nm²", "r2SCAN": -3.3, "PBEsol": -6.4, "RPBE": -1.9, "r2SCAN+rVV10": -4.5}, {"member": "9.04 per nm²", "r2SCAN": -7.0, "PBEsol": -9.9, "RPBE": -4.6, "r2SCAN+rVV10": -8.0}, {"member": "18.09 per nm²", "r2SCAN": -6.2, "PBEsol": -13.6, "RPBE": -5.5, "r2SCAN+rVV10": -8.5}], "agreement": {"margin": 1.0, "all methods": {"on_each_member's_sign": {"agree": 4, "disagree": 0, "too_close_to_tell": 1}, "on_each_pair's_order": {"agree": 7, "disagree": 0, "too_close_to_tell": 3}}, "PBEsol against r2SCAN": {"on_each_member's_sign": {"agree": 4, "disagree": 0, "too_close_to_tell": 1}, "on_each_pair's_order": {"agree": 8, "disagree": 0, "too_close_to_tell": 2}, "mean_difference": -3.3, "mean_absolute_difference_as_percent_of_the_mean_size": 83.8, "mean_absolute_difference_in_changes_between_members_as_percent_of_their_mean_size": 85.8}, "RPBE against r2SCAN": {"on_each_member's_sign": {"agree": 4, "disagree": 0, "too_close_to_tell": 1}, "on_each_pair's_order": {"agree": 7, "disagree": 0, "too_close_to_tell": 3}, "mean_difference": 1.1, "mean_absolute_difference_as_percent_of_the_mean_size": 27.9, "mean_absolute_difference_in_changes_between_members_as_percent_of_their_mean_size": 31.5}, "r2SCAN+rVV10 against r2SCAN": {"on_each_member's_sign": {"agree": 4, "disagree": 0, "too_close_to_tell": 1}, "on_each_pair's_order": {"agree": 8, "disagree": 0, "too_close_to_tell": 2}, "mean_difference": -1.0, "mean_absolute_difference_as_percent_of_the_mean_size": 26.4, "mean_absolute_difference_in_changes_between_members_as_percent_of_their_mean_size": 33.3}}}]}